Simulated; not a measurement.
{"property": "nucleation of a metal on a surface: a small cluster, flat against heaped", "metal": "Al", "atoms": 5, "substrate": "bare ZrN(100)", "series": ["Al clusters on bare ZrN(100), by the number of atoms", "Clusters of 5 atoms on bare ZrN(100), by the metal", "Clusters of 5 Al atoms, by the substrate"], "slab": "The slab was cut from the bulk crystal, with 4 atomic layers. The lowest 2 are held at the bulk's places. Its cell has 104 atoms. ", "method": "Plane-wave PAW DFT, with a dipole correction, a 3×3 k-mesh and 0.15 eV of Gaussian smearing, from which the energies are extrapolated to none. r²SCAN+rVV10 (cutoff 510 eV) chose the structures. RPBE (510 eV) and PBEsol (510 eV) relaxed those again wherever they give a value, with no wider search. All are on r²SCAN+rVV10's lattice. In the DFT code each final energy had a search for lower electronic states with collinear spins, which doesn't try every magnetic order. There is no spin–orbit, zero-point or thermal term, and no vibrations were calculated. The free atom is in each method's lowest state, which needn't be the real atom's.", "search": "The learned potentials PET-MAD-S v1.6.0 and PET-OMat-S v1.0.0 (with D3) and a third one relaxed 470 random, grown and altered starts, and any that split or came within 4.3 Å of its periodic image was dropped. r²SCAN+rVV10 at 450 eV on a 2×2 k-mesh shifted off Γ began to relax 22 of their low structures, and went on with 2, of which 2 had the full settings. A potential also chose some of the relaxations' steps, but every structure here ends on DFT's own forces (at most 0.06 eV/Å, or 0.08 in the other relaxed methods).", "definitions": "A cluster is heaped if an atom sits on top of others, or stands over 1.2 Å above one and clearly further from the slab, so an upright one counts. Any other is called flat, and can be tilted, puckered or even three-dimensional. Either may be a saddle. One under which a bond of the slab has parted counts apart, as reacted. Reactions, alloying and defects weren't searched for. But for their difference, the energies are of the lower of flat and heaped, and a positive binding is a gain.", "known_errors": "This method missed our own marks against measurements. In r²SCAN+rVV10, dimers' binding on metals had a median error of 47% (0.09 eV; always guessing the measured median gives 34%), too strong in 6 of 14, with the right sign in 10 of 11 changes over 0.1 eV. Lone atoms' binding, nearly all on metals, had a median error of 26% (0.53 eV; always guessing the measured median gives 15%), too strong in 21 of 26, with the right sign in 48 of 62 changes over 0.1 eV. Whether the flat cluster of six is the lower gave the observed wetting in 50 of 59 pairs, and wrongly said 'wets' in 9 and 'does not wet' in 0, while guessing that metals alone are wetted gets 50. No nitride, silica or passivated face was among these. A search of twice the effort from another seed, on 25 random pairs of this sort, ended over 0.1 eV lower for 8 of 129 structures and as much higher for 1 (by at most 1.2 eV, or 11% of that one's binding against free atoms). It found 6 forms that the first hadn't, and missed 3. With a denser mesh (and a metal one layer thicker) or a wider sheet, the binding per atom of 12 clusters of four against free atoms moved by at most 0.09 eV (2%). Heaped less flat moved by at most 0.11 eV (10% of its mean size), but for one case whose new search missed the lowest heap, by 2.0 eV.", "doubts": ["Some of these results are doubtful; see the notes after them."], "energies_eV": {"heaped less flat, for the whole cluster (positive if flat is lower)": {"r²SCAN+rVV10": 0.59, "RPBE": 0.21, "PBEsol": 0.4}, "binding per atom, against lone adatoms": {"r²SCAN+rVV10": 0.18, "RPBE": 0.26, "PBEsol": 0.33}, "binding of the last atom, against a lone adatom": {"r²SCAN+rVV10": -0.02, "RPBE": 0.05, "PBEsol": 0.12}, "energy per atom over the bulk metal": {"r²SCAN+rVV10": -0.01, "RPBE": 0.2, "PBEsol": 0.11}, "binding per atom, against free atoms": {"r²SCAN+rVV10": 3.75, "RPBE": 2.96, "PBEsol": 3.7}, "binding against two clusters, of 3 and 2 atoms": {"r²SCAN+rVV10": -0.02, "RPBE": 0.12, "PBEsol": 0.27}}, "agreement_on_the_sign": {"heaped less flat, for the whole cluster (positive if flat is lower)": "all 3 methods agree", "binding per atom, against lone adatoms": "all 3 methods agree"}, "structures_in_r²SCAN+rVV10": {"surface_cell_ang": [[11.67, 0.0], [0.0, 11.67]], "flat": {"shape": "planar", "raised_atoms": 0, "distances_between_neighbours_ang": [3.02, 3.03, 3.08, 3.1, 3.2], "each_atom's_nearest_in_the_slab_ang": ["N 1.99", "N 1.99", "N 2.00", "N 2.00", "N 2.01"], "heights_over_the_clean_slab's_highest_atom_but_H_ang": [1.85, 1.83, 1.85, 1.85, 1.85], "largest_move_of_a_slab_atom_but_H_ang": 0.22, "bader_charge_e": 0.96, "atoms'_Hirshfeld_moments_muB": [0.0, 0.0, 0.0, 0.0, 0.0], "moment_of_the_cell_muB": 0.0, "work_function_eV": 3.82, "binding_within_the_cluster_lifted_off_and_frozen_eV": 6.58, "binding_of_that_frozen_cluster_to_the_slab_eV": 12.15, "distance_to_its_periodic_image_ang": 4.8, "atoms_from_its_middle_ang": ["Al -3.86 1.03 0.01", "Al -1.24 -0.62 -0.02", "Al 1.43 -2.40 0.00", "Al 3.08 0.13 0.00", "Al 0.59 1.86 0.00"], "nearest_slab_atoms_ang": ["N -1.26 -0.71 -2.00", "N -3.93 1.05 -1.99", "N 3.20 0.16 -1.99", "N 1.44 -2.51 -1.99", "N 0.57 1.97 -2.00", "Zr 0.97 -0.28 -1.95", "Zr -1.71 1.61 -1.86", "Zr -6.19 0.60 -1.77", "Zr -3.53 -1.24 -1.86", "Zr 2.83 2.47 -1.88", "Zr -0.85 -3.02 -1.85", "Zr 3.75 -2.12 -1.89", "Zr -4.40 3.33 -1.88", "Zr 1.90 -4.78 -1.88", "Zr 0.11 4.24 -1.88"]}, "heaped": {"shape": "three-dimensional", "raised_atoms": 1, "distances_between_neighbours_ang": [2.67, 2.67, 2.67, 2.67, 3.2, 3.2, 3.2, 3.2], "each_atom's_nearest_in_the_slab_ang": ["Zr 3.35", "N 2.00", "N 2.00", "N 2.00", "N 2.00"], "heights_over_the_clean_slab's_highest_atom_but_H_ang": [3.29, 1.87, 1.87, 1.87, 1.87], "largest_move_of_a_slab_atom_but_H_ang": 0.14, "bader_charge_e": 0.7, "atoms'_Hirshfeld_moments_muB": [0.0, 0.0, 0.0, 0.0, 0.0], "moment_of_the_cell_muB": 0.0, "work_function_eV": 4.05, "binding_within_the_cluster_lifted_off_and_frozen_eV": 8.46, "binding_of_that_frozen_cluster_to_the_slab_eV": 9.68, "distance_to_its_periodic_image_ang": 7.3, "atoms_from_its_middle_ang": ["Al 0.00 0.00 1.14", "Al -2.22 -0.45 -0.28", "Al 2.22 0.45 -0.28", "Al 0.44 -2.22 -0.28", "Al -0.45 2.22 -0.28"], "nearest_slab_atoms_ang": ["N 2.21 0.45 -2.29", "N 0.45 -2.21 -2.29", "N -0.45 2.21 -2.29", "N -2.21 -0.45 -2.29", "Zr 0.00 0.00 -2.21", "Zr 4.51 0.91 -2.18", "Zr 0.91 -4.51 -2.18", "Zr -0.91 4.51 -2.18", "Zr -4.51 -0.91 -2.18", "Zr -1.85 -2.78 -2.21", "Zr 1.85 2.78 -2.21", "Zr 2.78 -1.85 -2.21", "Zr -2.78 1.85 -2.21"]}}, "lone_adatom": {"binding_against_the_free_atom_eV": {"r²SCAN+rVV10": 3.57, "RPBE": 2.69, "PBEsol": 3.37}, "in_r²SCAN+rVV10": {"each_atom's_nearest_in_the_slab_ang": ["N 1.96"], "heights_over_the_clean_slab's_highest_atom_but_H_ang": [1.81], "largest_move_of_a_slab_atom_but_H_ang": 0.16, "bader_charge_e": 0.0, "atoms'_Hirshfeld_moments_muB": [0.0], "moment_of_the_cell_muB": 0.0, "work_function_eV": 3.0}}, "free_atom's_unpaired_electrons": {"r²SCAN+rVV10": 1.0, "RPBE": 1.0, "PBEsol": 1.0}, "bulk_metal_cohesive_energy_eV": {"r²SCAN+rVV10": 3.74, "RPBE": 3.16, "PBEsol": 3.81}, "clean_slab_in_r²SCAN+rVV10": {"work_function_eV": 2.29}, "other_runs": "Those of the lone adatom, the clean slab and the other references are in this pair's record of two atoms, and each smaller cluster's in its own.", "notes_on_the_results": {"doubts": ["The program questioned the state or energy of the heaped cluster in RPBE (density_in_vacuum)."]}, "run_times": ["relaxations with a learned potential, and not DFT, 5 runs (109 atoms): 1 to 7 s each on one shared H100.", "search for a cluster's structures on the learned potential PET-MAD-S v1.6.0 (109 atoms): 400 s on 8 vCPUs (Intel Xeon).", "search for a cluster's structures on the learned potential PET-OMat-S v1.0.0 (109 atoms): 321 s on 8 vCPUs (Intel Xeon).", "r²SCAN+rVV10 points of a first look at a cluster, in the DFT code, 10 runs (109 atoms): 120 to 306 s each on 8 vCPUs (AMD EPYC, AMD EPYC 9755, Intel Xeon).", "r²SCAN+rVV10 points of a first look at a cluster (first steps chosen on PET-OMat-S v1.0.0, corrected to them), in the DFT code, 8 runs (109 atoms): 166 to 549 s each on 8 vCPUs (AMD EPYC 9755, Intel Xeon).", "r²SCAN+rVV10 points of a first look at a cluster (first steps chosen on PET-MAD-S v1.6.0, corrected to them), in the DFT code, 4 runs (109 atoms): 112 to 222 s each on 8 vCPUs (AMD EPYC, Intel Xeon).", "r²SCAN+rVV10 points that relax a cluster, with the search for lower states, in the DFT code (109 atoms): 1,987 s on 32 vCPUs (AMD EPYC 9755).", "r²SCAN+rVV10 points that relax a cluster, with the search for lower states (first steps chosen on PET-MAD-S v1.6.0, corrected to them), in the DFT code (109 atoms): 2,334 s on 32 vCPUs (AMD EPYC 9755).", "RPBE points that relax a cluster, with the search for lower states, in the DFT code (109 atoms): 500 s on 32 vCPUs (AMD EPYC 9755).", "PBEsol points that relax a cluster, with the search for lower states, in the DFT code (109 atoms): 455 s on 32 vCPUs (AMD EPYC 9755).", "r²SCAN+rVV10 single points of a cluster lifted off its slab, with the search for lower states, in the DFT code, 2 runs (5 atoms): 164 to 182 s each on 8 vCPUs (AMD EPYC 9755).", "RPBE points that relax a cluster, with the search for lower states (first steps chosen on PET-MAD-S v1.6.0, corrected to them), in the DFT code (109 atoms): 714 s on 32 vCPUs (AMD EPYC 9755).", "PBEsol points that relax a cluster, with the search for lower states (first steps chosen on PET-MAD-S v1.6.0, corrected to them), in the DFT code (109 atoms): 592 s on 32 vCPUs (Intel Xeon)."]}